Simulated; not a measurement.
{"formula": "Ca5In2Bi6", "space_group": "Pbam", "property": "orbital make-up of the electronic states", "method": {"name": "r²SCAN+rVV10, with Löwdin's projections of the states", "program": "our DFT code", "known_error": "In our tests on 61 crystals, our DFT code and VASP agreed within 0.05 eV on a centre and 1 point on a share nine times in ten, but another choice of orbitals often changes a share by 10 to 60% of itself, and typically moves a centre by 0.1 eV, or by 0.3 for an early metal's d and 0.7 for a metal's p."}, "notes": ["Our DFT code projects the states on free atoms' orbitals, made orthogonal by Löwdin's method, and our own script averages over energy, so counts and shares are approximate.", "A shell's centre is the mean energy of the middle 80% of its filled states, over all its element's atoms, and its marks are the means around their 10% and 90% points. Its count includes its share of the bonds, so a formally empty shell has one too.", "Energies are from the Fermi level, and states are counted down to −17 eV. A shell may have gaps between its marks, so its centre is a mean and needn't be a level. Weight in a distant band can pull a mark far out, and the centre too.", "Densities of states are of both spins, and are converged to about 5%, except beside narrow peaks and in dips. Those at the Fermi level are averaged over about 0.1 eV, so beside a steep edge they take in its tail.", "The rest of the states lies in shells that aren't named, such as most elements' outer s, or in no orbital, as between the atoms. Most metals' empty p shells aren't projected on, so their neighbours' counts and shares take in part of that weight.", "The empty d shell of Ca is projected on for the shares, and not for the counts.", "The d shell of Ca is wide enough to take in part of the neighbours' states, so its weight at the Fermi level can be too high.", "These states are calculated without spin–orbit coupling, which would split Bi 6p and In 5p."], "structure": {"cell": {"a": 7.559, "b": 23.38, "c": 4.638}, "sites": [["Ca", "2a", 0, 0, 0], ["Ca", "4g", 0.0333, 0.4105, 0], ["Ca", "4g", 0.2302, 0.2426, 0], ["In", "4h", 0.1762, 0.1189, 0.5], ["Bi", "4g", 0.0526, 0.8627, 0], ["Bi", "4h", -0.0019, 0.3104, 0.5], ["Bi", "4h", 0.2032, 0.4958, 0.5]], "relaxed_in": "r²SCAN+rVV10", "starting_structure": "a guess, made by putting other elements into another crystal's structure, and relaxing or resizing it with learned potentials"}, "values": {"filled_shells": {"In 5s": {"electrons_per_atom": 1.2, "centre_eV": -5.86, "lower_mark_eV": -10.2, "upper_mark_eV": -3.9}, "In 5p": {"electrons_per_atom": 2.1, "centre_eV": null, "lower_mark_eV": null, "upper_mark_eV": -1.2}, "Bi 6s": {"electrons_per_atom": 1.8, "centre_eV": -10.68, "lower_mark_eV": -11.7, "upper_mark_eV": -7.8}, "Bi 6p": {"electrons_per_atom": 4.1, "centre_eV": -2.04, "lower_mark_eV": -4.3, "upper_mark_eV": -0.7}}, "states_at_the_fermi_level_per_eV_per_atom": 0.17, "mean_states_per_eV_per_atom_in_ranges_from_the_fermi_level": {"−1.5 to 0 eV": 0.56, "−0.3 to 0 eV": 0.2, "0 to 0.3 eV": 0.14, "0 to 1.5 eV": 0.24}, "shares_at_the_fermi_level_percent": {"Bi 6p": 72, "Ca 3d": 17, "In 5p": 4, "Bi 6s": 2, "the rest": 4}, "states_at_the_fermi_level_per_eV_per_atom_of_its_element": {"Ca 3d": 0.078, "In 5s": 0.005, "In 5p": 0.043, "Bi 6s": 0.007, "Bi 6p": 0.27}}, "ground_state": {"method": "r²SCAN+rVV10", "program": "our DFT code", "energy_above_hull_meV_per_atom": 0, "magnetic_order": "none"}, "notes_on_the_results": {"notes": ["Part of In 5p lies far down, among the s bands, which pull its lower mark down to −10.6 eV, and can pull its centre too, which comes out at −3.54 eV, so neither is given as a value.", "Within 1.5 eV of the Fermi level the density of states, per eV and atom and averaged over about 0.1 eV, is highest (0.90) at the lower end of that range. Within 1.5 eV of the Fermi level it is lowest (0.080) at +0.55 eV."]}, "run_times": {"this_property": ["Our DFT code, r²SCAN+rVV10 single point with density of states, 2 runs (26 atoms, 120 k-points, 378-point k-mesh for the density of states): 2.0 to 2.5 min each on 16 vCPUs (AMD EPYC).", "Of these, the runs added for the analysis of the shells (methods run: r²SCAN+rVV10) used 41 vCPU-minutes.", "Of these, the runs added for the analysis of the Fermi level (methods run: r²SCAN+rVV10) used 33 vCPU-minutes.", "A calculation may also rest on runs that weren't added for it."]}}